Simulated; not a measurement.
{"series": "The cleavage of fcc crystals on (1 1 1), with Cu on their sites, 1 in 4 cells", "what_changes": "the crystal", "about": "These values are gathered from the members' own records, and the series may have further members that aren't given here. A pair of members is compared in the methods that have both. The methods disagree on it if two put it in opposite orders, each by more than any stated margin, and it's otherwise too close to tell if one is within that margin. Signs are counted likewise. A percentage is null where the mean size is within the margin. Agreement between methods doesn't show that they're right.", "quantities": [{"quantity": "the change in the relaxed work of separation, in eV for each guest", "methods_and_checks": ["The work of separation is the energy to part the crystal at a cut, per unit area, and so is the sum of the two new faces' energies. The rigid one moves the two sides apart with no atom relaxed, and the traction is its slope with the opening. The relaxed work's change for each guest is the guest's energy on the new face less that in the crystal, which is the segregation energy in Rice and Wang's theory of embrittlement. A negative one weakens the crystal. The number of guests is fixed, as in a fast fracture, and every cell is neutral. r²SCAN relaxed a member in VASP 6.6.1 (a patched build), and any other functional is a single point on its structures, strained to its own lattice but for HSE06 and r²SCAN+rVV10. On the cases calculated so far, the main method missed its check against published measurements, most of them taken from abstracts or at second hand: against solutes' measured enthalpies of segregation to elements' surfaces, the sign was right in 63 of 69. The size was off by 85% (0.33 eV) at the median of 30, and typically 1.7 times the measured one, and the order was right in 87% of the pairs whose measurements differ by over 30%."], "members": [{"member": "Al", "r2SCAN": 0.06, "PBEsol": 0.08, "RPBE": 0.02, "r2SCAN+rVV10": 0.08}, {"member": "Rh", "note": "From either of two starts, a single point for PBEsol's value kept under half the moments of the state that it repeats, so it may be another magnetic state's. From either of two starts, a single point for RPBE's value kept under half the moments of the state that it repeats, so it may be another magnetic state's. r²SCAN gave the host's atoms at the faces moments of up to 0.79 μB, though the crystal isn't a magnet. It tends to overstate metals' magnetism.", "r2SCAN": -0.29, "PBEsol": -0.35, "RPBE": -0.32, "r2SCAN+rVV10": -0.33}, {"member": "Ag", "r2SCAN": 0.15, "PBEsol": 0.15, "RPBE": 0.14, "r2SCAN+rVV10": 0.14}, {"member": "Ir", "r2SCAN": -0.18, "PBEsol": -0.24, "RPBE": -0.24, "r2SCAN+rVV10": -0.23}, {"member": "Pt", "note": "r²SCAN gives the unstrained Pt moments of up to 0.41 μB, which lower it by 3 meV an atom. It isn't a ferromagnet, so that was taken as the functional's error, and its own atoms were given no moments.", "r2SCAN": 0.43, "PBEsol": 0.37, "RPBE": 0.34, "r2SCAN+rVV10": 0.38}], "agreement": {"margin": 0.03, "all methods": {"on_each_member's_sign": {"agree": 4, "disagree": 0, "too_close_to_tell": 1}, "on_each_pair's_order": {"agree": 10, "disagree": 0}}, "PBEsol against r2SCAN": {"on_each_member's_sign": {"agree": 5, "disagree": 0}, "on_each_pair's_order": {"agree": 10, "disagree": 0}, "mean_difference": -0.032, "mean_absolute_difference_as_percent_of_the_mean_size": 18.0, "mean_absolute_difference_in_changes_between_members_as_percent_of_their_mean_size": 12.4}, "RPBE against r2SCAN": {"on_each_member's_sign": {"agree": 4, "disagree": 0, "too_close_to_tell": 1}, "on_each_pair's_order": {"agree": 10, "disagree": 0}, "mean_difference": -0.046, "mean_absolute_difference_as_percent_of_the_mean_size": 20.7, "mean_absolute_difference_in_changes_between_members_as_percent_of_their_mean_size": 10.7}, "r2SCAN+rVV10 against r2SCAN": {"on_each_member's_sign": {"agree": 5, "disagree": 0}, "on_each_pair's_order": {"agree": 10, "disagree": 0}, "mean_difference": -0.026, "mean_absolute_difference_as_percent_of_the_mean_size": 15.3, "mean_absolute_difference_in_changes_between_members_as_percent_of_their_mean_size": 10.2}}}, {"quantity": "the change in the peak of the rigid traction, in per cent", "methods_and_checks": ["The work of separation is the energy to part the crystal at a cut, per unit area, and so is the sum of the two new faces' energies. The rigid one moves the two sides apart with no atom relaxed, and the traction is its slope with the opening. The relaxed work's change for each guest is the guest's energy on the new face less that in the crystal, which is the segregation energy in Rice and Wang's theory of embrittlement. A negative one weakens the crystal. The number of guests is fixed, as in a fast fracture, and every cell is neutral. r²SCAN relaxed a member in VASP 6.6.1 (a patched build), and any other functional is a single point on its structures, strained to its own lattice but for HSE06 and r²SCAN+rVV10. On the cases calculated so far, the main method missed its check against published measurements, most of them taken from abstracts or at second hand: against solutes' measured enthalpies of segregation to elements' surfaces, the sign was right in 63 of 69. The size was off by 85% (0.33 eV) at the median of 30, and typically 1.7 times the measured one, and the order was right in 87% of the pairs whose measurements differ by over 30%."], "members": [{"member": "Al", "r2SCAN": 6.3, "PBEsol": 10.0, "RPBE": 6.7, "r2SCAN+rVV10": 6.6}, {"member": "Rh", "note": "From either of two starts, a single point for PBEsol's value kept under half the moments of the state that it repeats, so it may be another magnetic state's. From either of two starts, a single point for RPBE's value kept under half the moments of the state that it repeats, so it may be another magnetic state's. r²SCAN gave the host's atoms at the faces moments of up to 0.79 μB, though the crystal isn't a magnet. It tends to overstate metals' magnetism.", "r2SCAN": -5.7, "PBEsol": -6.7, "RPBE": -7.3, "r2SCAN+rVV10": -5.7}, {"member": "Ag", "r2SCAN": 7.2, "PBEsol": 6.1, "RPBE": 8.3, "r2SCAN+rVV10": 6.0}, {"member": "Ir", "r2SCAN": -5.8, "PBEsol": -6.4, "RPBE": -7.1, "r2SCAN+rVV10": -5.7}, {"member": "Pt", "note": "r²SCAN gives the unstrained Pt moments of up to 0.41 μB, which lower it by 3 meV an atom. It isn't a ferromagnet, so that was taken as the functional's error, and its own atoms were given no moments.", "r2SCAN": 5.8, "PBEsol": 3.6, "RPBE": 4.2, "r2SCAN+rVV10": 5.1}], "agreement": {"margin": 1.0, "all methods": {"on_each_member's_sign": {"agree": 5, "disagree": 0}, "on_each_pair's_order": {"agree": 6, "disagree": 1, "too_close_to_tell": 3}}, "PBEsol against r2SCAN": {"on_each_member's_sign": {"agree": 5, "disagree": 0}, "on_each_pair's_order": {"agree": 7, "disagree": 0, "too_close_to_tell": 3}, "mean_difference": -0.24, "mean_absolute_difference_as_percent_of_the_mean_size": 27.9, "mean_absolute_difference_in_changes_between_members_as_percent_of_their_mean_size": 32.4}, "RPBE against r2SCAN": {"on_each_member's_sign": {"agree": 5, "disagree": 0}, "on_each_pair's_order": {"agree": 7, "disagree": 0, "too_close_to_tell": 3}, "mean_difference": -0.6, "mean_absolute_difference_as_percent_of_the_mean_size": 19.5, "mean_absolute_difference_in_changes_between_members_as_percent_of_their_mean_size": 19.5}, "r2SCAN+rVV10 against r2SCAN": {"on_each_member's_sign": {"agree": 5, "disagree": 0}, "on_each_pair's_order": {"agree": 6, "disagree": 0, "too_close_to_tell": 4}, "mean_difference": -0.3, "mean_absolute_difference_as_percent_of_the_mean_size": 7.5, "mean_absolute_difference_in_changes_between_members_as_percent_of_their_mean_size": 10.0}}}]}